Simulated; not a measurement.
{"formula": "YSbF8", "space_group": "P2_1/m", "property": "dielectric response", "method": {"name": "r²SCAN perturbation theory, at 0 K", "program": "dft", "known_error": "In our tests against measurements, in r²SCAN, electronic permittivities of main-group and closed-shell compounds were typically 4% too high (65 crystals), and static ones under 20 were 4% off (85, mostly measured at room temperature)."}, "notes": ["The indices and the reflectance, at normal incidence, hold well below the gap and above the vibrations, and the polarisability is by Clausius and Mossotti's relation. A single permittivity is a mean over directions, and the single index and the reflectance follow from the mean electronic permittivity. The principal indices are listed lowest first, and the birefringence is their spread.", "Tensors have x along a and y in the plane of a and b, and a Born tensor is that of the atom at its site's listed position, with a row for each direction of the field. An element's sites are numbered in the structure's order.", "The listed frequencies are harmonic, at Γ and transverse, with each degenerate set given once. Stability away from Γ wasn't calculated.", "The values leave out spin–orbit coupling.", "The remaining notes are on the crystal's structure and ground state.", "The gap of a halide in r²SCAN is typically 25 to 35% too narrow, by our tests."], "values": {"static_permittivity": 6.01, "electronic_permittivity": 2.23, "ionic_permittivity": 3.78, "refractive_index": 1.49, "principal_refractive_indices": [1.476, 1.488, 1.519], "birefringence": 0.043, "reflectance_below_the_gap": 0.039, "electronic_polarisability_Å3_per_formula_unit": 9.4, "static_permittivity_tensor": [[5.28, 0, -0.29], [0, 7.21, 0], [-0.29, 0, 5.54]], "electronic_permittivity_tensor": [[2.21, 0, 0], [0, 2.31, 0], [0, 0, 2.18]], "born_charges_e": [{"site": "Y", "mean": 3.73, "tensor": [[3.48, 0, -0.17], [0, 4.31, 0], [0.04, 0, 3.39]]}, {"site": "Sb", "mean": 4.22, "tensor": [[4.19, 0, 0.23], [0, 4.14, 0], [0.04, 0, 4.35]]}, {"site": "F1", "mean": -0.76, "tensor": [[-1.0, 0, 0.11], [0, -0.59, 0], [0.12, 0, -0.71]]}, {"site": "F2", "mean": -0.95, "tensor": [[-1.16, 0, -0.46], [0, -0.62, 0], [-0.42, 0, -1.07]]}, {"site": "F3", "mean": -1.06, "tensor": [[-0.7, 0, -0.35], [0, -0.61, 0], [-0.41, 0, -1.88]]}, {"site": "F4", "mean": -0.94, "tensor": [[-1.22, 0, 0.39], [0, -0.69, 0], [0.44, 0, -0.92]]}, {"site": "F5", "mean": -1.16, "tensor": [[-1.03, 0.21, 0], [0.32, -1.6, -0.27], [-0.02, -0.17, -0.84]]}, {"site": "F6", "mean": -0.96, "tensor": [[-0.77, 0.23, 0.13], [0.29, -1.37, -0.22], [0.11, -0.17, -0.73]]}], "infrared_active_frequencies_cm-1": [90, 93, 103, 137, 142, 159, 173, 186, 207, 229, 236, 250, 257, 269, 292, 298, 314, 326, 345, 370, 432, 557, 592, 611, 616, 634, 694], "permittivity_that_each_adds": [0.22, 0.23, 0.45, 0.05, 0.0, 0.0, 0.04, 0.53, 0.17, 0.45, 0.05, 0.16, 0.09, 0.43, 0.03, 0.01, 0.01, 0.27, 0.15, 0.1, 0.03, 0.02, 0.0, 0.09, 0.11, 0.02, 0.04], "other_optical_frequencies_cm-1": [66, 84, 84, 91, 110, 115, 133, 167, 173, 179, 191, 218, 218, 232, 272, 274, 279, 300, 316, 328, 336, 352, 426, 430, 536, 563, 614, 623, 643, 697], "highest_polar_longitudinal_frequency_cm-1": 722}, "structure": {"cell": {"a": 6.247, "b": 6.484, "c": 6.937, "beta": 105.78}, "sites": [["Y", "2e", 0.0824, 0.25, 0.4239], ["Sb", "2e", 0.698, 0.25, 0.8095], ["F", "2e", 0.459, 0.25, 0.9197], ["F", "2e", 0.4968, 0.25, 0.5494], ["F", "2e", 0.887, 0.25, 0.0783], ["F", "2e", 0.9689, 0.25, 0.733], ["F", "4f", 0.1949, 0.5294, 0.5999], ["F", "4f", 0.2749, 0.0414, 0.2087]], "relaxed_in": "r²SCAN", "starting_structure": "a guess, made by putting other elements into another crystal's structure, and relaxing or resizing it with learned potentials"}, "ground_state": {"method": "r²SCAN", "program": "dft", "energy_above_hull_meV_per_atom": 0, "magnetic_order": "none"}, "notes_on_the_results": {"notes": ["Of the 3.78 that the ions add to the mean permittivity, 0.53 comes from the vibration at 186 cm⁻¹ (kinetic energy 69% F and 30% Y), 0.45 from that at 229 cm⁻¹ (81% F and 13% Sb) and 0.45 from that at 103 cm⁻¹ (57% F and 36% Y). The lowest vibration that adds 0.1 or more is at 90 cm⁻¹ (67% F and 25% Y), and adds 0.22. The polar vibrations' mean frequency, weighted by what each adds and taken over inverse squares, is 161 cm⁻¹.", "The lowest optical vibration's kinetic energy is 85% F and 15% Sb, and the highest one's 82% F and 18% Sb.", "The structure's symmetry forbids piezoelectricity."]}, "run_times": {"this_property": ["r²SCAN DFPT Γ-point phonons, permittivity and Born charges with their ground state (20 atoms, 36 k-points, further k-points of its own for the field's response): 24 s on 16 vCPUs (AMD EPYC)."]}}